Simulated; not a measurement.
{"property": "local vibrational modes of a defect", "host": "monoclinic HfO₂", "formula": "HfO2", "defect": "S on a site of O", "symbol": "S_O", "charge": "0", "space_group_of_the_host": "P2_1/c", "series": ["Local modes of an atom on a site of O in monoclinic HfO₂", "Local modes of S_O in monoclinic HfO₂, by charge", "Local modes of S_O(0) across hosts"], "method": "Every value is calculated by DFT, and not measured, in the plane-wave PAW program VASP 6.6.1, and is in the meta-GGA r²SCAN unless it's under another method's name. The cell has 96 sites, on the lattice of r²SCAN in our DFT code, with one mean-value k-point, a cutoff of 500 eV and the PAW files Hf_sv_GW, O_GW_new and S_GW. Each run began with a rough one in PBEsol. The form and spin that it starts from were the lowest at this charge in HSE06, in a search of many sites, shapes and spins in our DFT code, on an earlier build, in which this charge is stable for some Fermi levels. That leaves out states whose carrier spreads into the host's bands. Such a search misses a lower form in about 4% of cases. r²SCAN relaxed that start, and moved the light atom (S#1) by ±0.02 Å along three axes. The other force constants began as the perfect supercell's in r²SCAN, with guessed springs for new bonds. Those that a local mode needs were then calculated, by further moves along it, until at least 95% of it lay along calculated moves. That analysis is by our own code. To compare methods, the screened hybrid HSE06 and the GGAs PBEsol and RPBE were each set to relax the defect in that cell, and to move one light atom there along its stiffest axis. As a check, r²SCAN did the same in a larger cell, of 144 sites. All keep that one lattice. Each method's own would change its values. There is no dispersion term, spin–orbit coupling, temperature or zero-point expansion of the lattice.", "lab_check": "For modes of heavier atoms, r²SCAN passed a check against 45 measured lines in semiconductors, with none in an oxide. It found no mode for one. Its harmonic values of the rest were 2.0% off on average and 9% at worst, and its changes between defects in one host were 8% off, with the right sign in 269 of the 270 that were over 3%. HSE06 was about 2% off, and PBEsol and RPBE 3 to 4% too low. Over both H and heavier atoms, 45 isotope shifts were 4.6% off. Most of the measured lines were read in abstracts, reviews and tables, and no mode in a gap of the host's bands was among them.", "known_error": "In 95 defects in oxides, nitrides and other crystals with wide gaps, a cell of about twice this size changed local modes by 0.5% on average and 2.6% at most, but for one that relaxed otherwise. A 2×2×2 k-mesh changed those of about 120 defects by 0.2% on average and 3% at most. Harder PAW files at 950 eV changed 115 defects' modes by 0.5% on average and 7% at most. Moving every atom changed three defects' by at most 0.2%. A mode near a band's edge can count as local in one cell and not in another, and one can be missed if it's weakly localised, above all in a gap, or if it lies mostly on a displaced neighbour. Under 1,000 cm⁻¹ HSE06's values, which come from its forces, are now and then rough. ", "definitions": "A local mode here lies outside the perfect crystal's phonon bands (over 1% above their top, or in a gap and 2.5% clear of them), and has at least 30% of its kinetic energy on the light atoms and their neighbours. The defect's other atoms may have modes of their own, which are given apart, and only where they were calculated and lie over 2% above the bands. The point group is that of the atoms within about 3 Å of the defect, to 0.05 Å. Modes that it makes degenerate are given as one, at their mean, since the cell's shape and its k-points can split them, and can lower the point group too. Wavenumbers are harmonic unless they're called anharmonic, and are for each element's commonest isotope. Whether a mode shows in infrared absorption or Raman scattering isn't calculated. A light atom's force constants and own wavenumbers are with every other atom held, along its three principal axes, and aren't lines of a spectrum. Its quartiles are those of the wavenumbers among which its kinetic energy along that axis is shared once all atoms move. Inside the host's bands these are rough, since they rest mostly on the perfect crystal's force constants, and are no sharp lines. A small v is a vacancy.", "structure_in_r²SCAN": {"shape": "One S lies 0.68 Å from a 3-fold site of O, with 3 Hf at 2.36 to 2.53 Å and 8 O at 2.68 to 3.00 Å.", "point_group": "C1", "atoms_Å": {"S#1": "0.000 0.000 0.000", "Hf#2": "-1.078 -2.085 0.276", "Hf#3": "2.208 0.822 -0.230", "Hf#4": "-0.495 0.329 -2.462", "O#5": "0.988 2.458 0.372", "O#6": "-2.073 -0.881 -1.460", "O#7": "-0.342 -1.469 2.315", "O#8": "-1.598 1.909 -1.284", "O#9": "1.296 1.329 -2.165"}, "largest_force_left_eV/Å": 0.008}, "electrons_in_r²SCAN": {"net_spin_μB": 0, "least_gap_within_one_spin_at_the_k_point_eV": 3.98, "energies_of_other_net_spins_above_it_unrelaxed_eV": {"2 μB": 4.16}}, "top_of_the_host's_phonon_bands_in_r²SCAN": "820 cm⁻¹, from the force constants of a perfect cell of 144 sites. Those lack the long-range field of the longest longitudinal optical waves, which may lie higher, or in a gap. Without that field a gap among the optical bands can also close, and a mode in it then isn't listed.", "local_modes": "In r²SCAN none was found about S#1, whose motion is shared among the host's own modes, or only weakly localised.", "light_atoms_in_r²SCAN": [{"atom": "S#1", "neighbours_Å": {"Hf#2": 2.363, "Hf#3": 2.367, "Hf#4": 2.532, "O#5": 2.675, "O#6": 2.684, "O#7": 2.763, "O#8": 2.801, "O#9": 2.852}, "principal_axes": [{"axis": "-0.72 -0.68 0.12", "force_constant_eV/Å²": 32.1, "own_wavenumber_cm⁻¹": 522, "quartiles_cm⁻¹": [460, 530, 580]}, {"axis": "-0.53 0.43 -0.73", "force_constant_eV/Å²": 12.8, "own_wavenumber_cm⁻¹": 330, "quartiles_cm⁻¹": [260, 290, 380]}, {"axis": "-0.45 0.59 0.67", "force_constant_eV/Å²": 6.46, "own_wavenumber_cm⁻¹": 234, "quartiles_cm⁻¹": [140, 180, 260]}]}], "own_wavenumber_of_S#1_along_its_stiffest_axis": {"by_method_cm⁻¹": {"r²SCAN": 522, "HSE06": 520, "PBEsol": 505, "RPBE": 507, "r²SCAN in the larger cell": 518}, "methods'_range_as_%_of_their_mean": 3.5}, "bonds_by_method_Å": {"mean from S#1 to Hf#2 and Hf#3": {"r²SCAN": 2.365, "HSE06": 2.365, "PBEsol": 2.37, "RPBE": 2.373, "r²SCAN in the larger cell": 2.371}}, "host_crystal": {"primitive_cell_Å": ["5.1136 0.0000 -0.0068", "0.0000 5.1816 0.0000", "-0.8647 0.0000 5.2237"], "supercell_matrices": {"96 sites": [[0, 0, -2], [2, 0, 1], [-1, -2, 0]]}}, "run_times": ["r²SCAN relaxation, force constants and local modes, in VASP, in the small cell (96 atoms): 1,665 s on 16 vCPUs (Intel Xeon).", "HSE06 relaxation and displacements, in VASP, in the small cell (96 atoms): 3,916 s on 32 vCPUs (AMD EPYC).", "PBEsol relaxation and displacements, in VASP, in the small cell (96 atoms): 736 s on 16 vCPUs (AMD EPYC).", "RPBE relaxation and displacements, in VASP, in the small cell (96 atoms): 639 s on 16 vCPUs (AMD EPYC).", "r²SCAN relaxation and displacements, in VASP, in the main cell (144 atoms): 1,770 s on 32 vCPUs (AMD EPYC).", "r²SCAN single point at another spin, in VASP, in the small cell (96 atoms): 250 s on 32 vCPUs (AMD EPYC)."]}